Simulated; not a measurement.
{"property": "how strain changes a point defect's energies", "host": "4H-SiC", "formula": "SiC", "defect": "Ti on a site of Si paired with an interstitial C", "symbol": "Ti_Si–C_i", "method": "Plane-wave PAW DFT, in a supercell of 400 sites with one k-point at Γ, Gaussian smearing of 0.01 eV and no symmetry, at 0 K and without vibrations, dispersion or spin–orbit coupling. Each charge starts from its own lowest site, structure and spin, which a search of many sites, rebonded shapes and random moves had found in r²SCAN and HSE06, without strain and with an older build. HSE06 relaxed the atoms to 0.005 eV/Å without strain, and to 0.01 at each strain of the series. DD-r²SCAN and r²SCAN each moved the atoms again, without strain. Each method has its own lattice and elastic constants, and its cutoff's middle is 390 eV in HSE06, 450 eV in DD-r²SCAN and 450 eV in r²SCAN. DD-r²SCAN is a dielectric-dependent global hybrid on r²SCAN, whose 15.1% of exact exchange is the inverse of r²SCAN's optical permittivity. G₀W₀ gives only the slope of the host's gap, on r²SCAN's orbitals and lattice and among 6×6×2 k-points. Each relaxed cell was searched for lower electronic states, with an open shell's net spin held. A strained one starts from the unstrained structure and magnetic order, so another form may come lower under strain. Dipoles come from the stress less the perfect supercell's, averaged over the defect's own symmetry. Charged formation energies have Kumagai and Oba's correction, with r²SCAN's static permittivity and its slope in the strain. Their dipoles take the band edge's own slope, in place of the program's estimated offset.", "known_error": "Against measurements, and as a share of their mean size, HSE06 missed the volumes of 12 dopants in Si, Ge, GaAs and diamond by 20% on average, the pressure shifts of 16 levels in Si, Ge, GaAs and InP by 19%, and the traceless dipoles of 6 defects in Si and diamond by 26%, with every clear sign right. Most of those levels' shifts are largely the band's own. No other host was checked, and so no oxide or nitride.", "definitions": "Strain and stress are positive in tension. The conventional cell's a lies along x and its b in the plane of x and y, and tensors are listed as xx, yy, zz, yz, xz and xy. The elastic dipole is minus the formation energy's slope in the strain, with the atoms' chemical potentials fixed. The relaxation volume is that energy's slope in the pressure, where 1 Å³ is 6.24 meV/GPa. It's the crystal's change of volume at a fixed number of sites. An atom's listed neighbours are only its nearest, and may leave out bonds that are over about a tenth longer. A charged defect's values depend on where its electrons go, and have the Fermi level tied to the valence band's top unless they name the conduction band. Where a strain splits either edge, dipoles and slopes take its mean, while the series takes the highest valence state and the lowest conduction one. Under biaxial strain the crystal is a film on the named plane with a free face, and under uniaxial stress a bar along the named direction with free sides, both by linear elasticity. Slopes are for the printed orientation under each equivalent plane or direction. The series takes at each sign the one that lowers the energy most, as if the defect could turn. Each charge is oriented and turned by itself, so the difference of two charges' printed slopes needn't be a level's. The values hold only for the printed form and its copies under the host's symmetry. Any form on an unlike site or along an unlike bond (basal instead of along c, or the reverse) wasn't strained, though it can lie close in energy and have slopes of the other sign.", "notes": ["By the search it can also take the charge -2, at which it wasn't strained."], "host_crystal": {"space_group": "P6_3mc", "a_b_c_Å": {"HSE06": [3.073, 3.073, 10.056], "DD-r²SCAN": [3.069, 3.069, 10.048], "r²SCAN": [3.078, 3.078, 10.077]}, "volume_per_atom_Å3": {"HSE06": 10.28, "DD-r²SCAN": 10.25, "r²SCAN": 10.33}, "bulk_modulus_GPa": {"HSE06": 233, "DD-r²SCAN": 235, "r²SCAN": 227}, "elastic_constants_in_HSE06_GPa": {"C11": 528, "C12": 115, "C13": 58, "C33": 577, "C44": 171, "C66": 207}, "band_gap_eV": {"HSE06": 3.15, "DD-r²SCAN": 3.51, "r²SCAN": 2.61}, "gap_under_pressure_meV_per_GPa": {"HSE06": 2.4, "DD-r²SCAN": 3.0, "r²SCAN": 2.2, "G₀W₀": 4.4}, "dipole_to_add_per_unit_charge_for_the_conduction_band_in_HSE06_eV": [-2.6, -2.6, 6.7, 0.0, 0.0, 0.0]}, "states": [{"charge": 2, "net_spin_μB": 0, "structure_in_HSE06": {"point_group_within_0.1_Å": "m", "in_words": "One Ti has 3 C at 1.97 Å, 2 C at 2.13 to 2.24 Å and 3 Si at 2.61 to 2.63 Å, and lies 0.76 Å from a site of Si, which in the perfect crystal has 4 neighbours at a mean 1.88 Å. One C lies between the sites, with 1 C at 1.26 Å and 1 Si at 1.91 Å. The host's other largest moves are C by 0.43 Å and Si by 0.30 Å.", "nearest_atoms_Å": ["Ti -0.25 -0.14 -1.02", "C 0.25 0.14 1.02", "C -0.64 -0.37 1.75", "Si 1.51 0.87 2.25", "C -1.95 -1.13 -0.91", "C -0.29 1.82 -0.94", "C 1.44 -1.16 -0.94", "C -0.28 -0.16 -3.26", "Si -0.29 1.75 -2.83", "Si 1.37 -1.12 -2.83", "Si -1.92 -1.11 -2.81"]}, "Bader_charges_and_volumes_in_HSE06": "Ti +1.82 e and 7.9 Å³; C -0.71 e and 10.4 Å³; the perfect host's C -2.87 e and 16.3 Å³; the perfect host's Si +2.87 e and 4.3 Å³", "elastic_dipole_eV": {"HSE06": [32.3, 29.2, 1.2, -0.8, -1.4, 2.7], "DD-r²SCAN": [33.3, 30.0, 1.1, -0.8, -1.5, 2.9], "r²SCAN": [33.3, 29.7, 0.4, -0.8, -1.4, 3.1]}, "relaxation_volume_Å3": {"HSE06": 14.3, "DD-r²SCAN": 14.5, "r²SCAN": 14.8}, "relaxation_volume_with_the_Fermi_level_at_the_conduction_band_Å3": {"HSE06": 15.1, "DD-r²SCAN": 15.5, "r²SCAN": 15.6}, "slopes_of_the_formation_energy": {"meV_per_%_of_biaxial_strain": {"(0 0 1)": {"HSE06": -613, "DD-r²SCAN": -631, "r²SCAN": -629}}, "meV_per_%_of_strain_under_uniaxial_stress": {"[1 0 0], [1 1 0]": {"HSE06": -261, "DD-r²SCAN": -272, "r²SCAN": -273}, "[0 1 0]": {"HSE06": -205, "DD-r²SCAN": -211, "r²SCAN": -209}}}}, {"charge": 0, "net_spin_μB": 0, "structure_in_HSE06": {"point_group_within_0.1_Å": "m", "in_words": "One Ti has 5 C at 2.00 to 2.06 Å, and lies 0.29 Å from a site of Si, which in the perfect crystal has 4 neighbours at a mean 1.88 Å. One C lies between the sites, with 1 C at 1.34 Å, 1 Si at 1.74 Å and 1 Ti at 2.00 Å. One C has 1 C at 1.34 Å, 2 Si at 1.86 Å and 1 Ti at 2.06 Å, and lies 0.55 Å from a site of C, which in the perfect crystal has 4 neighbours at a mean 1.88 Å. The host's other largest moves are Si by 0.41 Å.", "nearest_atoms_Å": ["Ti -0.09 -0.05 -1.27", "C 0.62 0.36 0.55", "C -0.53 -0.31 0.72", "Si 1.80 1.04 1.63", "Si -1.76 0.83 1.54", "Si -0.17 -1.94 1.54", "C -0.09 1.92 -1.67", "C 1.62 -1.04 -1.67", "C -1.82 -1.05 -1.71"]}, "Bader_charges_and_volumes_in_HSE06": "Ti +1.81 e and 8.0 Å³; C -1.05 e and 10.5 Å³; C -1.56 e and 12.0 Å³", "elastic_dipole_eV": {"HSE06": [32.0, 24.0, 10.1, 2.7, 4.7, 6.9], "DD-r²SCAN": [33.0, 24.7, 10.1, 2.8, 4.8, 7.1], "r²SCAN": [32.3, 24.1, 9.5, 2.7, 4.8, 7.0]}, "relaxation_volume_Å3": {"HSE06": 15.1, "DD-r²SCAN": 15.4, "r²SCAN": 15.5}, "slopes_of_the_formation_energy": {"meV_per_%_of_biaxial_strain": {"(0 0 1)": {"HSE06": -540, "DD-r²SCAN": -558, "r²SCAN": -547}}, "meV_per_%_of_strain_under_uniaxial_stress": {"[1 0 0], [1 1 0]": {"HSE06": -261, "DD-r²SCAN": -272, "r²SCAN": -268}, "[0 1 0]": {"HSE06": -118, "DD-r²SCAN": -124, "r²SCAN": -122}}}}, {"charge": -1, "net_spin_μB": 1, "structure_in_HSE06": {"point_group_within_0.04_Å": "m", "in_words": "One Ti has 5 C at 1.91 to 2.08 Å, and lies 0.19 Å from a site of Si, which in the perfect crystal has 4 neighbours at a mean 1.88 Å. One C lies between the sites, with 1 C at 1.38 Å, 1 Si at 1.71 Å and 1 Ti at 1.91 Å. One C has 1 C at 1.38 Å, 2 Si at 1.80 Å and 1 Ti at 2.07 Å, and lies 0.56 Å from a site of C, which in the perfect crystal has 4 neighbours at a mean 1.88 Å. The host's other largest moves are Si by 0.40 Å. The largest moments, in μB, are 0.37 on C and 0.13 on Ti.", "nearest_atoms_Å": ["Ti -0.06 -0.04 -1.24", "C 0.62 0.36 0.50", "C -0.56 -0.32 0.74", "Si 1.79 1.03 1.54", "Si -1.76 0.81 1.46", "Si -0.18 -1.93 1.46", "C -0.08 1.93 -1.75", "C 1.63 -1.04 -1.75", "C -1.81 -1.04 -1.76"]}, "Bader_charges_and_volumes_in_HSE06": "Ti +1.79 e and 8.1 Å³; C -1.25 e and 11.0 Å³; C -1.78 e and 12.2 Å³", "elastic_dipole_eV": {"HSE06": [35.1, 24.7, 14.5, 2.3, 4.0, 9.1], "DD-r²SCAN": [36.3, 25.4, 14.5, 2.4, 4.2, 9.4], "r²SCAN": [35.2, 24.6, 14.0, 2.3, 4.0, 9.2]}, "relaxation_volume_Å3": {"HSE06": 17.0, "DD-r²SCAN": 17.3, "r²SCAN": 17.3}, "relaxation_volume_with_the_Fermi_level_at_the_conduction_band_Å3": {"HSE06": 16.6, "DD-r²SCAN": 16.8, "r²SCAN": 17.0}, "slopes_of_the_formation_energy": {"meV_per_%_of_biaxial_strain": {"(0 0 1)": {"HSE06": -569, "DD-r²SCAN": -591, "r²SCAN": -573}}, "meV_per_%_of_strain_under_uniaxial_stress": {"[1 0 0], [1 1 0]": {"HSE06": -288, "DD-r²SCAN": -301, "r²SCAN": -293}, "[0 1 0]": {"HSE06": -98, "DD-r²SCAN": -105, "r²SCAN": -102}}}}], "levels": [{"transition": "(+2/0)", "above_the_valence_band_eV": {"HSE06": 1.03, "DD-r²SCAN": 1.16, "r²SCAN": 0.7}, "growth_of_its_distance_from_the_valence_band_meV_per_GPa": {"HSE06": 2, "DD-r²SCAN": 3, "r²SCAN": 2}, "growth_of_its_distance_from_the_conduction_band_meV_per_GPa": {"HSE06": 0, "DD-r²SCAN": 0, "r²SCAN": 0}}, {"transition": "(0/-1)", "above_the_valence_band_eV": {"HSE06": 2.24, "DD-r²SCAN": 2.32, "r²SCAN": 1.79}, "growth_of_its_distance_from_the_valence_band_meV_per_GPa": {"HSE06": 12, "DD-r²SCAN": 12, "r²SCAN": 11}, "growth_of_its_distance_from_the_conduction_band_meV_per_GPa": {"HSE06": -10, "DD-r²SCAN": -9, "r²SCAN": -9}}], "agreement_of_the_methods": "Each of the defect's volumes and slopes has 3 methods. Of the 16 that aren't close to zero, they agree on every sign, and their range is a median 4% of the largest size. They agree on the order of the charges' volumes.", "series_in_HSE06": {"hydrostatic_pressure": {"volume_change_%": [-1.5, 0.0, 1.5], "pressure_GPa": [3.6, 0.0, -3.38], "band_gap_eV": [3.154, 3.146, 3.137], "charge_+2": {"change_in_formation_energy_meV": [316, 0, -308], "the_same_at_the_conduction_band_meV": [332, 0, -326], "mean_distance_from_Ti_to_its_4_nearest_C_Å": [1.999, 2.01, 2.021], "mean_distance_from_C_to_its_1_nearest_C_Å": [1.263, 1.263, 1.264]}, "charge_0": {"change_in_formation_energy_meV": [333, 0, -325], "mean_distance_from_Ti_to_its_5_nearest_C_Å": [2.016, 2.025, 2.033], "mean_distance_from_C_to_its_1_nearest_C_Å": [1.335, 1.336, 1.337]}, "charge_-1": {"change_in_formation_energy_meV": [375, 0, -366], "mean_distance_from_Ti_to_its_5_nearest_C_Å": [2.016, 2.024, 2.033], "mean_distance_from_C_to_its_1_nearest_C_Å": [1.379, 1.381, 1.383]}, "(+2/0)_above_the_valence_band_eV": [1.043, 1.035, 1.026], "(0/-1)_above_the_valence_band_eV": [2.277, 2.236, 2.194]}, "biaxial_strain_on_(0 0 1)": {"strain_%": [-2.0, -1.0, 0.0, 1.0, 2.0], "stress_GPa": [-13.71, -6.58, 0.0, 6.06, 11.62], "volume_change_per_unit_strain": 1.8, "band_gap_eV": [2.986, 3.073, 3.146, 3.145, 3.042], "rise_of_the_valence_top_beyond_its_mean_slope_meV": [14, 3, 0, 62, 158], "charge_+2": {"change_in_formation_energy_meV": [1217, 612, 0, -494, -924], "the_same_at_the_conduction_band_meV": [897, 467, 0, -496, -1132], "mean_distance_from_Ti_to_its_4_nearest_C_Å": [1.97, 1.99, 2.01, 2.03, 2.051], "mean_distance_from_C_to_its_1_nearest_C_Å": [1.261, 1.263, 1.263, 1.262, 1.261]}, "charge_0": {"change_in_formation_energy_meV": [1085, 542, 0, -537, -1068], "mean_distance_from_Ti_to_its_5_nearest_C_Å": [1.999, 2.012, 2.025, 2.038, 2.051], "mean_distance_from_C_to_its_1_nearest_C_Å": [1.33, 1.333, 1.336, 1.339, 1.343]}, "charge_-1": {"change_in_formation_energy_meV": [1131, 568, 0, -627, -1280], "mean_distance_from_Ti_to_its_5_nearest_C_Å": [1.998, 2.011, 2.024, 2.038, 2.051], "mean_distance_from_C_to_its_1_nearest_C_Å": [1.376, 1.378, 1.381, 1.384, 1.386]}, "(+2/0)_above_the_valence_band_eV": [0.969, 0.999, 1.035, 1.013, 0.963], "(0/-1)_above_the_valence_band_eV": [2.281, 2.261, 2.236, 2.146, 2.024]}, "uniaxial_stress_along_[1 0 0]_unless_another_is_named": {"strain_%": [-1.0, 0.0, 1.0], "stress_GPa": [-5.12, 0.0, 4.87], "volume_change_per_unit_strain": 0.71, "band_gap_eV": [3.04, 3.146, 3.068], "rise_of_the_valence_top_beyond_its_mean_slope_meV": [55, 0, 50], "charge_+2": {"direction": ["[0 1 0]", null, "[1 0 0]"], "change_in_formation_energy_meV": [311, 0, -173], "the_same_at_the_conduction_band_meV": [99, 0, -329], "mean_distance_from_Ti_to_its_4_nearest_C_Å": [2.006, 2.01, 2.021], "mean_distance_from_C_to_its_1_nearest_C_Å": [1.262, 1.263, 1.262]}, "charge_0": {"direction": ["[0 1 0]", null, "[1 0 0]"], "change_in_formation_energy_meV": [113, 0, -270], "mean_distance_from_Ti_to_its_5_nearest_C_Å": [2.019, 2.025, 2.03], "mean_distance_from_C_to_its_1_nearest_C_Å": [1.335, 1.336, 1.337]}, "charge_-1": {"direction": ["[0 1 0]", null, "[1 0 0]"], "change_in_formation_energy_meV": [38, 0, -342], "mean_distance_from_Ti_to_its_5_nearest_C_Å": [2.019, 2.024, 2.029], "mean_distance_from_C_to_its_1_nearest_C_Å": [1.379, 1.381, 1.382]}, "(+2/0)_above_the_valence_band_eV": [0.936, 1.035, 0.987], "(0/-1)_above_the_valence_band_eV": [2.161, 2.236, 2.164]}}, "run_times": ["HSE06 relaxation and search for lower states of the perfect supercell, in the DFT code (400 atoms): 36 s on one H200.", "HSE06 relaxation and search for lower states, in the DFT code, 3 runs (401 atoms): 39 to 54 s each on one H100.", "HSE06 relaxations and searches for lower states under strain of the perfect supercell, in the DFT code, 4 runs (400 atoms): 63 to 113 s each on one H200.", "HSE06 relaxations and searches for lower states under strain, in the DFT code, 3 runs (401 atoms): 253 to 287 s each on one H100.", "DD-r²SCAN relaxation and search for lower states of the perfect supercell, in the DFT code (400 atoms): 45 s on one H100.", "DD-r²SCAN relaxation and search for lower states, in the DFT code, 3 runs (401 atoms): 53 to 54 s each on one H100.", "r²SCAN relaxation and search for lower states of the perfect supercell, in the DFT code (400 atoms): 122 s on 16 vCPUs (AMD EPYC).", "r²SCAN relaxation and search for lower states, in the DFT code, 3 runs (401 atoms): 330 to 357 s each on 16 vCPUs (Intel Xeon 6975P-C, Intel Xeon Platinum 8488C)."]}